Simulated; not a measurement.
{"formula": "Y2MnPt7P3", "space_group": "I-4m2", "property": "magnetic ground state among collinear orders", "method": {"name": "r²SCAN", "program": "dft", "known_error": "On metals of V to Ni other than oxides and halides in our tests, it told rightly whether a magnet has a net moment or is an antiferromagnet in 82 of 96, made strong magnets' net moments 14% too large on average, and gave moments to 13 of 22 that have no magnetic order. Its competing phases and elements may have used any of our builds. Put on one zero, their energies agreed within 0.13 meV per atom in nine of ten, but about one magnetic run in fifty ended in another state."}, "notes": ["The moments are spins alone, and a site's is that within a sphere whose radius is about 0.4 of its atom's shortest bond.", "A label such as Pt3 counts that element's sites, in the structure's order.", "The values with spin–orbit coupling rest on a further run, with no atom moved and the spins started along c. All the others leave it out.", "Plain r²SCAN's moments in the antiferromagnetic metals that we tested were about right where the measured ones are large, but 1 to 2 μB too high where those are about 2 μB or less. Plain r²SCAN also gives moments, small or large, to many metals that have no magnetic order."], "caution": "Some of these results are doubtful; see the notes after them.", "structure": {"cell": {"a": 4.05, "c": 26.644}, "sites": [["Y", "4e", 0, 0, 0.1653], ["Mn", "2a", 0, 0, 0], ["Pt", "2b", 0, 0, 0.5], ["Pt", "4e", 0, 0, 0.2919], ["Pt", "4f", 0, 0.5, 0.0739], ["Pt", "4f", 0, 0.5, 0.575], ["P", "2c", 0, 0.5, 0.25], ["P", "4e", 0, 0, 0.3786]], "relaxed_in": "r²SCAN", "starting_structure": "a guess, made by putting other elements into another crystal's structure, and relaxing or resizing it with learned potentials"}, "values": {"magnetic_order": "antiferromagnetic", "kind_of_order_is_decided_in_this_method": true, "net_moment_μB_per_formula_unit": 0.0, "site_moments_μB": {"Mn": [4.32, -4.32], "Pt3": [0.05, -0.05, 0.0], "Pt4": [0.04, -0.04, 0.0]}, "with_spin_orbit": {"sizes_of_spin_moments_μB": {"Mn": 4.31}}, "without_it_on_the_same_k_points": {"sizes_of_spin_moments_μB": {"Mn": 4.32}}, "list_of_orders": [{"order": "the ground state's order (spins opposed in half of the Mn–Mn pairs at 4.05 Å and half at 13.63 Å)", "energy_meV_per_magnetic_atom": -12.1}, {"order": "spins opposed in none of the Mn–Mn pairs at 4.05 Å and all at 13.63 Å", "energy_meV_per_magnetic_atom": -1.2}, {"order": "parallel spins", "energy_meV_per_magnetic_atom": 0}, {"order": "spins opposed in all of the Mn–Mn pairs at 4.05 Å and half at 13.63 Å", "energy_meV_per_magnetic_atom": 34}]}, "ground_state": {"method": "r²SCAN", "program": "dft", "energy_above_hull_meV_per_atom": 0}, "notes_on_the_results": {"notes": ["By their coarse meshes of k-points, the list's energies can be several meV off.", "Spins are opposed in half of the Mn–Mn pairs at 4.05 Å and in all at 5.73 Å. The spins form alternating (101) layers, 4.0 Å apart.", "This is the lowest state found from four collinear starts. The list's distances and energies, per Mn, are from rougher runs with fewer k-points, on the structure relaxed from parallel spins. With the full k-points, and relaxed only where that promised a gain, this state lies 9.9 meV per Mn below parallel spins. Relaxing this order promised next to no gain, so its structure is the one to which the parallel start relaxed."]}}